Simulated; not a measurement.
{"subject": "a clean grain boundary", "material": "CoSi2 (fluorite)", "boundary": "Σ75 (7-51)[11-2] symmetric tilt boundary", "method": "Plane-wave PAW DFT in our DFT code, at 0 K, without vibrations or spin–orbit coupling. The cell is a periodic bicrystal of 258 atoms, with two equivalent boundaries about 13 Å apart. r²SCAN relaxed its atoms (to 0.01 eV/Å, from a shaken start in place of the program's test for saddles) and its third vector, with the other two held at r²SCAN's bulk lattice. The boundary's energy is the bicrystal's excess over the perfect crystal, on the same k-points in the plane. The work of separation is the energy to part one boundary into two faces in the same repeat, so it has no plastic work and no larger reconstruction. The faces are as the cut leaves them, and may keep part of the boundary. r²SCAN relaxed the faces on a coarser mesh, and their energy is on the bicrystal's. The values in PBEsol and RPBE are single points on r²SCAN's structures, scaled evenly to each method's own bulk volume. The bicrystal's mesh has 30 k-points, a Gaussian smearing of 0.15 eV is extrapolated to none, and the smooth cutoff's middle is 510 eV in r²SCAN, 450 eV in PBEsol and 450 eV in RPBE. The search for lower electronic states was on for these energies.", "search": "Potentials only proposed the structures. 4,400 trials, many with annealing, varied the grains' slide and the boundary's number of atoms, in repeats of up to 2 coincidence cells, at the crystal's own composition. Most ran on the learned potential NEP89, and the learned potential PET-MAD ranked the best. The first two searches, which were independent, did not end on the same energy. r²SCAN relaxed 7 candidates, and this is the lowest that ended soundly, or the simplest within 0.003 J/m² plus 0.7% of it. The cut is the weakest that the potential found among 150 flat and wavy ones, with the two weakest compared in r²SCAN.", "lab_check": "Our energies of conducting compounds' boundaries have no lab check, as we found no usable measurement.", "our_tests": "These are of samples from all our crystals. Of 62 boundaries searched again, about three times as long and from other seeds, 4 fell by 3 to 5% in energy and no other by over 1%. In 30, grains 1.7 times as thick changed the energy by 1.3% on average (at most 6.5%), and the excess volume by 0.03 Å (10% of its mean). Relaxing 13 again, with no symmetry and the program's own tolerances and test for saddles, left 12 within 0.5%, while one grain of the other transformed. On six, VASP's r²SCAN was within 3% of our DFT code's in the work of separation, and in the energy within 4%, or 0.003 J/m² for a twin of 0.02.", "doubts": ["Its work of separation is an upper bound, as a larger repeat or a further search may find a weaker cut.", "Some of these results are doubtful; see the notes after them."], "geometry": {"relation": "The upper grain is the lower one turned by 180° about the boundary's normal.", "disorientation_deg": 23.1, "lower_grain's_directions": {"x": "[11-2]", "y": "[354]"}, "r²SCAN_lattice_constants_A": [5.316, 5.316, 5.316], "in_series": ["symmetric tilt about [11-2], at 23.1° (the tilt angle, which is 0° on (1-10))"]}, "boundary_energy_J_m2": {"r²SCAN": 1.218, "PBEsol": 1.128, "RPBE": 1.003}, "work_of_separation_J_m2": {"r²SCAN": 2.85, "PBEsol": 3.05, "RPBE": 2.23}, "agreement": "The methods agree on the sign of the boundary's energy, and span 18% of r²SCAN's value. The methods agree on the sign of the work of separation, and span 29% of r²SCAN's value.", "r²SCAN_form": {"about": "A bond joins unlike atoms within 2.88 Å, so any between like atoms go uncounted. An atom is disturbed if its nearest shells, of twelve or more atoms, lie, as a root mean square, over a tenth of the shortest bond from their places in either grain. A hole's radius is the distance from its middle to the nearest nucleus. Counts are for one boundary.", "excess_volume_A3_per_A2": 0.13, "repeat_in_coincidence_cells": 2, "repeat's_area_A2": 122.3, "the_boundary's_plane_is": "a mirror", "disturbed_atoms_per_nm2": 51.5, "net_bonds_missing_per_nm2": 1.6, "bonds_cut_in_separation_per_nm2": 19.6, "shortest_distances_A": {"bicrystal": {"Co–Co": 2.59, "Co–Si": 2.19, "Si–Si": 2.38}, "bulk": {"Co–Co": 3.76, "Co–Si": 2.3, "Si–Si": 2.66}}, "roomiest_hole's_radius_A": {"bicrystal": 2.47, "bulk": 2.3}}, "r²SCAN_sites": {"about": "The 12 most disturbed of the boundary's unlike sites, and then the bulk's.", "columns": ["element", "height_over_the_boundary_A", "in_each_repeat", "bonds", "shortest_bond_A", "mean_bond_A", "voronoi_volume_A3", "bader_charge_e"], "rows": [["Co", 0.0, 1, 8, 2.38, 2.45, 10.6, -0.13], ["Si", 0.0, 1, 3, 2.19, 2.2, 12.8, 0.41], ["Si", 0.0, 1, 3, 2.2, 2.21, 12.5, 0.35], ["Si", 0.0, 1, 6, 2.37, 2.41, 13.7, 0.34], ["Si", 1.19, 2, 3, 2.2, 2.3, 13.7, 0.29], ["Si", 0.0, 1, 5, 2.34, 2.41, 14.5, 0.35], ["Si", 1.19, 2, 3, 2.2, 2.28, 13.7, 0.34], ["Si", 0.0, 1, 3, 2.2, 2.21, 12.8, 0.53], ["Co", 1.3, 2, 7, 2.2, 2.31, 11.6, -0.87], ["Co", 1.3, 2, 7, 2.21, 2.3, 11.4, -0.91], ["Si", 0.0, 1, 4, 2.21, 2.28, 12.0, 0.38], ["Co", 0.0, 1, 9, 2.28, 2.43, 11.7, -0.69], ["Co", "bulk", null, 8, 2.3, 2.3, 10.6, -1.16], ["Si", "bulk", null, 4, 2.3, 2.3, 13.5, 0.58]]}, "r²SCAN_other_forms": [{"repeat_in_coincidence_cells": 2, "boundary_energy_J_m2": 1.237, "excess_volume_A3_per_A2": 0.15}, {"repeat_in_coincidence_cells": 2, "boundary_energy_J_m2": 1.255, "excess_volume_A3_per_A2": 0.21}], "r²SCAN_structure": {"about": "The relaxed bicrystal, in Cartesian Å. One boundary lies at z = 13.32, and the other at about 0.", "cell": [[13.02, 0.0, 0.0], [3.255, 9.397, 0.0], [0.0, 0.0, 26.65]], "atoms": ["Si 14.60 8.32 0.00", "Si 4.89 3.63 0.00", "Si 7.07 2.02 0.00", "Si 2.55 0.42 0.00", "Co 2.68 2.79 0.00", "Co 3.71 9.00 0.00", "Si 3.64 6.81 0.00", "Si 8.14 8.14 0.00", "Si 11.43 3.53 0.00", "Si 13.47 1.97 0.00", "Si 9.16 0.46 0.00", "Co 9.19 2.86 0.00", "Co 10.21 9.04 0.00", "Si 10.21 6.81 0.00", "Co 4.84 1.19 0.00", "Si 2.81 4.87 1.19", "Si 9.33 4.89 1.19", "Co 4.98 5.62 1.30", "Co 11.51 5.60 1.30", "Si 13.54 6.58 1.39", "Si 7.02 6.55 1.41", "Si 4.93 8.01 1.74", "Si 11.44 8.01 1.76", "Co 7.05 8.91 1.77", "Co 13.51 8.88 1.83", "Si 12.42 0.29 1.94", "Si 10.24 1.78 1.97", "Co 5.86 2.55 1.98", "Si 5.97 0.21 2.01", "Co 12.39 2.63 2.02", "Si 3.69 1.77 2.07", "Si 8.07 3.12 2.31", "Si 1.56 3.13 2.33", "Si 6.03 4.64 2.97", "Co 14.68 5.42 2.97", "Co 8.17 5.40 2.98", "Si 12.54 4.68 3.01", "Si 3.83 6.20 3.22", "Si 10.35 6.18 3.23", "Si 14.63 7.71 3.50", "Si 8.12 7.69 3.50", "Co 3.78 8.48 3.61", "Co 10.29 8.45 3.65", "Si 5.96 9.21 3.80", "Si 12.46 9.20 3.83", "Si 0.49 1.37 3.95", "Si 7.02 1.36 3.96", "Co 9.19 2.10 4.04", "Co 2.66 2.10 4.07", "Si 4.86 2.80 4.24", "Si 11.37 2.82 4.25", "Si 2.71 4.32 4.69", "Si 9.24 4.32 4.70", "Co 4.89 5.05 4.86", "Co 11.40 5.06 4.90", "Si 7.07 5.83 5.01", "Si 13.59 5.84 5.01", "Si 4.87 7.33 5.34", "Si 11.39 7.33 5.36", "Co 7.04 8.07 5.48", "Co 13.56 8.08 5.50", "Si 15.74 8.81 5.64", "Si 9.22 8.80 5.66", "Si 3.77 0.97 5.82", "Si 10.28 0.98 5.83", "Co 5.96 1.70 5.94", "Co 12.46 1.70 5.95", "Si 8.15 2.44 6.13", "Si 1.63 2.44 6.13", "Si 5.99 3.92 6.49", "Si 12.50 3.92 6.52", "Co 1.63 4.70 6.66", "Co 8.14 4.70 6.66", "Si 3.77 5.48 6.81", "Si 10.28 5.48 6.83", "Si 14.65 6.96 7.19", "Si 8.12 6.96 7.19", "Co 3.81 7.70 7.38", "Co 10.31 7.70 7.39", "Si 5.99 8.42 7.50", "Si 12.50 8.43 7.51", "Si 7.06 0.59 7.67", "Si 0.54 0.58 7.68", "Co 2.71 1.32 7.82", "Co 9.23 1.32 7.84", "Si 4.89 2.07 7.96", "Si 11.41 2.07 7.99", "Si 2.69 3.56 8.32", "Si 9.21 3.57 8.32", "Co 4.87 4.33 8.42", "Co 11.38 4.34 8.46", "Si 7.04 5.08 8.63", "Si 13.56 5.08 8.64", "Si 4.91 6.58 9.08", "Si 11.42 6.59 9.08", "Co 13.61 7.30 9.26", "Co 7.09 7.30 9.29", "Si 9.25 8.04 9.37", "Si 15.79 8.02 9.38", "Si 3.81 0.19 9.49", "Si 10.31 0.19 9.53", "Co 5.99 0.94 9.68", "Co 12.50 0.91 9.71", "Si 8.15 1.70 9.83", "Si 1.64 1.69 9.83", "Si 5.93 3.22 10.09", "Si 12.44 3.20 10.11", "Si 3.73 4.71 10.32", "Co 8.11 4.00 10.34", "Co 1.59 3.98 10.35", "Si 10.24 4.76 10.35", "Si 14.71 6.26 10.99", "Si 8.20 6.28 11.01", "Si 12.59 7.62 11.25", "Co 3.89 6.77 11.30", "Si 10.31 9.18 11.32", "Co 10.41 6.85 11.35", "Si 6.03 7.62 11.36", "Si 3.85 9.11 11.39", "Co 2.77 0.52 11.50", "Co 9.22 0.49 11.56", "Si 4.84 1.39 11.56", "Si 11.34 1.38 11.58", "Si 9.26 2.85 11.91", "Si 2.73 2.82 11.94", "Co 4.77 3.80 12.03", "Co 11.29 3.78 12.03", "Si 6.95 4.51 12.13", "Si 13.46 4.53 12.14", "Si 11.38 5.76 13.32", "Si 9.21 7.38 13.32", "Si 13.72 8.98 13.32", "Co 13.60 6.61 13.32", "Co 12.56 0.40 13.32", "Si 1.67 1.07 13.32", "Si 12.63 2.59 13.32", "Si 4.84 5.86 13.32", "Si 2.81 7.43 13.32", "Si 7.12 8.93 13.32", "Co 7.09 6.54 13.32", "Co 6.07 0.36 13.32", "Si 8.14 1.26 13.32", "Si 6.06 2.59 13.32", "Co 11.44 8.21 13.32", "Si 13.46 4.53 14.51", "Si 6.95 4.51 14.52", "Co 11.29 3.78 14.62", "Co 4.77 3.80 14.62", "Si 2.73 2.82 14.71", "Si 9.26 2.85 14.74", "Si 11.34 1.38 15.07", "Si 4.84 1.39 15.09", "Co 9.22 0.49 15.09", "Co 2.77 0.52 15.15", "Si 3.85 9.11 15.26", "Si 6.03 7.62 15.29", "Co 10.41 6.85 15.30", "Si 10.31 9.18 15.33", "Co 3.89 6.77 15.35", "Si 12.59 7.62 15.40", "Si 8.20 6.28 15.64", "Si 14.71 6.26 15.66", "Si 10.24 4.76 16.30", "Co 1.59 3.98 16.30", "Co 8.11 4.00 16.31", "Si 3.73 4.71 16.33", "Si 12.44 3.20 16.54", "Si 5.93 3.22 16.56", "Si 1.64 1.69 16.82", "Si 8.15 1.70 16.82", "Co 12.50 0.91 16.94", "Co 5.99 0.94 16.97", "Si 10.31 0.19 17.12", "Si 3.81 0.19 17.16", "Si 15.79 8.02 17.27", "Si 9.25 8.04 17.28", "Co 7.09 7.30 17.36", "Co 13.61 7.30 17.39", "Si 11.42 6.59 17.57", "Si 4.91 6.58 17.57", "Si 13.56 5.08 18.01", "Si 7.04 5.08 18.02", "Co 11.38 4.34 18.19", "Co 4.87 4.33 18.22", "Si 9.21 3.57 18.33", "Si 2.69 3.56 18.33", "Si 11.41 2.07 18.66", "Si 4.89 2.07 18.69", "Co 9.23 1.32 18.81", "Co 2.71 1.32 18.83", "Si 0.54 0.58 18.97", "Si 7.06 0.59 18.98", "Si 12.50 8.43 19.14", "Si 5.99 8.42 19.15", "Co 10.31 7.70 19.26", "Co 3.81 7.70 19.27", "Si 14.65 6.96 19.46", "Si 8.12 6.96 19.46", "Si 10.28 5.48 19.82", "Si 3.77 5.48 19.84", "Co 1.63 4.70 19.99", "Co 8.14 4.70 19.99", "Si 12.50 3.92 20.13", "Si 5.99 3.92 20.16", "Si 1.63 2.44 20.52", "Si 8.15 2.44 20.51", "Co 12.46 1.70 20.70", "Co 5.96 1.70 20.71", "Si 10.28 0.98 20.82", "Si 3.77 0.97 20.83", "Si 9.22 8.80 20.99", "Si 15.74 8.81 21.01", "Co 13.56 8.08 21.15", "Co 7.04 8.07 21.17", "Si 11.39 7.33 21.29", "Si 4.87 7.33 21.31", "Si 13.59 5.84 21.64", "Si 7.07 5.83 21.64", "Co 11.40 5.06 21.75", "Co 4.89 5.05 21.79", "Si 9.24 4.32 21.95", "Si 2.71 4.32 21.96", "Si 11.37 2.82 22.40", "Si 4.86 2.80 22.41", "Co 2.66 2.10 22.58", "Co 9.19 2.10 22.61", "Si 7.02 1.36 22.69", "Si 0.49 1.37 22.70", "Si 12.46 9.20 22.82", "Si 5.96 9.21 22.85", "Co 10.29 8.45 23.00", "Co 3.78 8.48 23.04", "Si 8.12 7.69 23.15", "Si 14.63 7.71 23.15", "Si 10.35 6.18 23.42", "Si 3.83 6.20 23.43", "Si 12.54 4.68 23.64", "Co 8.17 5.40 23.67", "Co 14.68 5.42 23.68", "Si 6.03 4.64 23.68", "Si 1.56 3.13 24.32", "Si 8.07 3.12 24.34", "Si 3.69 1.77 24.58", "Co 12.39 2.63 24.63", "Si 5.97 0.21 24.64", "Co 5.86 2.55 24.67", "Si 10.24 1.78 24.68", "Si 12.42 0.29 24.71", "Co 13.51 8.88 24.82", "Co 7.05 8.91 24.88", "Si 11.44 8.01 24.89", "Si 4.93 8.01 24.91", "Si 7.02 6.55 25.24", "Si 13.54 6.58 25.26", "Co 11.51 5.60 25.35", "Co 4.98 5.62 25.35", "Si 9.33 4.89 25.46", "Si 2.81 4.87 25.46"]}, "notes_on_the_results": {"doubts": ["So one of another composition may be lower.", "Few or none of the search's random starts led straight to this form, so a lower one may well exist.", "The grains are distorted even in their middles (an atom's neighbours lie up to 0.13 Å from their places), so the two boundaries interact. ", "Its other forms may differ from it only in their grains' thickness.", "In r²SCAN the cleaved cell is spin-polarised."]}, "run_times": ["search for the boundary's low forms, on the learned potential NEP89 (in LAMMPS) and the learned potential PET-MAD, 6 runs: 1,217 to 1,977 s each on 16 vCPUs (AMD EPYC, Intel Xeon).", "r²SCAN relaxation of the bulk, in our DFT code (3 atoms): 19 s on 16 vCPUs (AMD EPYC).", "r²SCAN relaxation of one form of the boundary, with single points of it and of the perfect crystal, in our DFT code, 3 runs (240 to 258 atoms): 504 to 1,007 s each on 32 vCPUs (AMD EPYC, Intel Xeon).", "r²SCAN relaxation of one form of the boundary, with single points of it and of the perfect crystal, in our DFT code, 4 runs (114 to 126 atoms): 566 to 952 s each on 16 vCPUs (AMD EPYC, Intel Xeon).", "r²SCAN single points of the bicrystal and the perfect crystal, in our DFT code, 3 runs (240 to 258 atoms): 1,267 to 2,254 s each on 32 vCPUs (AMD EPYC, Intel Xeon).", "search for the weakest cut, on the learned potential PET-MAD (258 atoms): 359 s on 16 vCPUs (AMD EPYC).", "r²SCAN relaxation and single point of the cleaved cell, in our DFT code, 2 runs (258 atoms): 3,287 to 3,995 s each on 32 vCPUs (AMD EPYC, Intel Xeon).", "r²SCAN relaxation and single point of the cleaved cell, in our DFT code, in which at least one calculation stopped for want of memory (258 atoms): 5,129 s on 32 vCPUs (Intel Xeon).", "PBEsol relaxation of the bulk, in our DFT code (3 atoms): 15 s on 16 vCPUs (AMD EPYC).", "PBEsol single points of the bicrystal and the perfect crystal, in our DFT code (258 atoms): 735 s on 32 vCPUs (Intel Xeon).", "PBEsol single point of the cleaved cell, in our DFT code (258 atoms): 717 s on 32 vCPUs (Intel Xeon).", "RPBE relaxation of the bulk, in our DFT code (3 atoms): 15 s on 16 vCPUs (AMD EPYC).", "RPBE single points of the bicrystal and the perfect crystal, in our DFT code (258 atoms): 542 s on 32 vCPUs (Intel Xeon).", "RPBE single point of the cleaved cell, in our DFT code, in which at least one calculation stopped for want of memory (258 atoms): 1,545 s on 32 vCPUs (Intel Xeon).", "RPBE single point of the cleaved cell, in our DFT code (258 atoms): 610 s on 32 vCPUs (AMD EPYC)."]}